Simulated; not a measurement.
{"formula": "Zr4NbNi5Sn5", "space_group": "R3m", "property": "orbital make-up of the electronic states", "method": {"name": "r²SCAN, with Löwdin's projections of the states", "program": "our DFT code", "known_error": "In our tests on 61 crystals, our DFT code and VASP agreed within 0.05 eV on a centre and 1 point on a share nine times in ten, but another choice of orbitals often changes a share by 10 to 60% of itself, and typically moves a centre by 0.1 eV, or by 0.3 for an early metal's d and 0.7 for a metal's p."}, "notes": ["Our DFT code projects the states on free atoms' orbitals, made orthogonal by Löwdin's method, and our own script averages over energy, so counts and shares are approximate.", "A shell's centre is the mean energy of the middle 80% of its filled states, over all its element's atoms, and its marks are the means around their 10% and 90% points. Its count includes its share of the bonds, so a formally empty shell has one too.", "Energies are from the Fermi level, and states are counted down to −12 eV, or −17 for Zr 4d, Nb 4d, Sn 5s and Sn 5p. A shell may have gaps between its marks, so its centre is a mean and needn't be a level. Weight in a distant band can pull a mark far out, and the centre too.", "Densities of states are of both spins, and are converged to about 5%, except beside narrow peaks and in dips. Those at the Fermi level are averaged over about 0.1 eV, so beside a steep edge they take in its tail.", "The rest of the states lies in shells that aren't named, such as most elements' outer s, or in no orbital, as between the atoms. Most metals' empty p shells aren't projected on, so their neighbours' counts and shares take in part of that weight.", "These states are calculated without spin–orbit coupling, which would split Sn 5p."], "structure": {"cell": {"a": 4.3, "c": 52.716}, "sites": [["Zr", "3a", 0, 0, 0], ["Zr", "3a", 0, 0, 0.1993], ["Zr", "3a", 0, 0, 0.4002], ["Zr", "3a", 0, 0, 0.5995], ["Nb", "3a", 0, 0, 0.7993], ["Ni", "3a", 0, 0, 0.1485], ["Ni", "3a", 0, 0, 0.3503], ["Ni", "3a", 0, 0, 0.5489], ["Ni", "3a", 0, 0, 0.7512], ["Ni", "3a", 0, 0, 0.9497], ["Sn", "3a", 0, 0, 0.1003], ["Sn", "3a", 0, 0, 0.2999], ["Sn", "3a", 0, 0, 0.4985], ["Sn", "3a", 0, 0, 0.7004], ["Sn", "3a", 0, 0, 0.8994]], "relaxed_in": "r²SCAN", "starting_structure": "a guess, made by putting other elements into another crystal's structure, and relaxing or resizing it with learned potentials"}, "values": {"filled_shells": {"Zr 4d": {"electrons_per_atom": 3.1, "centre_eV": -2.78, "lower_mark_eV": -6.1, "upper_mark_eV": -1.3}, "Nb 4d": {"electrons_per_atom": 4.3, "centre_eV": -2.98, "lower_mark_eV": -5.9, "upper_mark_eV": -1.2}, "Ni 3d": {"electrons_per_atom": 8.8, "centre_eV": -2.86, "lower_mark_eV": -3.9, "upper_mark_eV": -1.9}, "Sn 5s": {"electrons_per_atom": 1.3, "centre_eV": -8.57, "lower_mark_eV": -9.6, "upper_mark_eV": -5.5}, "Sn 5p": {"electrons_per_atom": 3.1, "centre_eV": -3.39, "lower_mark_eV": -5.3, "upper_mark_eV": -1.5}}, "states_at_the_fermi_level_per_eV_per_atom": 0.28, "mean_states_per_eV_per_atom_in_ranges_from_the_fermi_level": {"−1.5 to 0 eV": 0.32, "−0.3 to 0 eV": 0.19, "0 to 0.3 eV": 0.35, "0 to 1.5 eV": 0.73}, "shares_at_the_fermi_level_percent": {"Ni 3d": 32, "Nb 4d": 30, "Zr 4d": 22, "Sn 5p": 12, "the rest": 3}, "states_at_the_fermi_level_per_eV_per_atom_of_its_element": {"Zr 4d": 0.23, "Nb 4d": 1.27, "Ni 3d": 0.27, "Sn 5s": 0.004, "Sn 5p": 0.1}}, "ground_state": {"method": "r²SCAN", "program": "our DFT code", "energy_above_hull_meV_per_atom": 13, "magnetic_order": "none"}, "notes_on_the_results": {"notes": ["Within 1.5 eV of the Fermi level the density of states, per eV and atom and averaged over about 0.1 eV, is highest (1.87) at the lower end of that range. Unaveraged, it is under 0.002, as in a gap or a very light band, from about −0.89 to −0.44 eV.", "The remaining notes are on the crystal's structure and ground state.", "The ground state's Fermi level lies about 0.4 eV above a gap of about 0.5 eV, with 1 electron between them for every 15 atoms."]}, "run_times": {"this_property": ["Our DFT code, r²SCAN single point with density of states (15 atoms, 10×10×10 k-mesh, 18×18×18 k-mesh for the density of states): 7.0 min on 16 vCPUs (AMD EPYC)."]}}